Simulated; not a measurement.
{"material": "amorphous As₃₄Ge₂₃Se₂₃.₆S₁₉.₄", "family": "chalcogenide glasses", "design": {"Ge": 23, "As": 34, "Sb": 0, "Si": 0, "Ga": 0, "chalcogens": {"Se": 55, "S": 45}}, "nominal_atomic_percent": {"As": 34, "Ge": 23, "Se": 23.65, "S": 19.35}, "method": "One small cell of this glass, which a learned potential quenched from the melt. r²SCAN-D3 in the DFT code relaxed the atoms without spin, in a cell whose volume the potential had set, and HSE06 was run on the result. A gap lies between a cell's highest filled and lowest empty levels at Γ. The gap without tail states leaves about four orbitals per hundred atoms out of each band. The formation energy is from the elements' crystals, with no correction. The quench is many orders of magnitude faster than any real melt's, and the glass has no hydrogen or pores, so a deposited film may be denser or lighter. This composition may crystallise or unmix when it is really melted. In tests r²SCAN-D3 lowered the potential's resting cells by 20 to 75 meV/atom, so the potential's structures are approximate.", "check_against_measurements": "None of these values has been checked against measurements.", "atoms_in_the_cell": {"As": 28, "Ge": 19, "S": 16, "Se": 19}, "shows_crystalline_order": false, "formation_energy_ev_per_atom": -0.078, "r2scan_gap_ev": 0.387, "r2scan_gap_without_tail_states_ev": 1.558, "hse06_gap_ev": 0.64, "hse06_gap_without_tail_states_ev": 2.018, "relaxation": {"converged": true, "steps": 11, "energy_change_ev": -2.284, "largest_force_left_ev_per_angstrom": 0.043}, "structure_from_the_learned_potential": {"cubic_cell_side_angstrom": 13.194, "positions_angstrom": {"As": [[5.465, 11.441, 10.604], [13.072, 5.277, 3.353], [7.79, 9.664, 4.516], [2.697, 0.196, 8.278], [6.092, 8.049, 10.681], [5.023, 5.858, 10.191], [5.027, 6.977, 3.587], [8.421, 7.105, 10.669], [3.403, 7.058, 1.692], [1.502, 8.388, 2.966], [1.274, 2.028, 1.618], [6.715, 8.627, 8.315], [4.269, 0.242, 6.326], [2.026, 2.215, 10.802], [9.895, 0.042, 9.539], [6.114, 9.029, 2.855], [1.36, 10.629, 11.281], [4.101, 1.922, 9.416], [11.2, 5.134, 10.998], [9.661, 6.13, 12.582], [10.194, 10.732, 12.435], [2.596, 10.55, 1.985], [2.715, 1.17, 4.59], [12.469, 9.528, 4.141], [3.963, 9.13, 0.409], [7.31, 5.046, 9.444], [5.496, 0.688, 11.089], [6.581, 11.13, 8.369]], "Ge": [[8.026, 4.328, 12.839], [9.334, 9.997, 2.574], [8.904, 6.791, 5.309], [3.812, 6.303, 8.035], [8.382, 4.046, 6.966], [2.351, 3.476, 5.525], [8.992, 11.035, 8.817], [4.602, 10.925, 3.396], [12.066, 10.465, 8.231], [0.431, 3.864, 0.091], [1.096, 8.317, 6.618], [3.389, 0.792, 12.337], [8.557, 3.167, 3.048], [6.489, 5.368, 2.468], [2.085, 12.094, 13.172], [9.761, 9.299, 10.408], [12.558, 2.08, 5.273], [8.948, 2.084, 5.417], [7.703, 12.147, 4.05]], "S": [[0.326, 0.2, 0.61], [7.714, 3.347, 10.838], [6.118, 5.357, 0.252], [7.04, 5.606, 5.954], [1.59, 6.798, 8.212], [2.595, 8.36, 4.926], [10.825, 1.181, 6.303], [0.704, 0.271, 5.019], [12.314, 7.853, 5.662], [13.004, 5.759, 1.148], [7.603, 0.271, 5.84], [9.701, 12.185, 2.982], [5.929, 12.626, 2.74], [8.717, 2.581, 0.813], [10.213, 10.587, 6.959], [0.89, 10.458, 7.271]], "Se": [[9.077, 12.775, 11.76], [4.699, 8.302, 7.097], [12.176, 12.469, 9.595], [6.135, 3.191, 3.28], [3.295, 11.274, 9.52], [4.027, 11.164, 5.699], [2.249, 8.541, 12.009], [8.298, 9.836, 0.425], [3.645, 2.031, 1.11], [4.242, 4.355, 6.668], [11.707, 3.09, 12.043], [2.198, 4.647, 3.43], [8.871, 5.706, 2.848], [2.147, 4.43, 11.719], [10.414, 5.232, 6.596], [11.85, 3.141, 3.25], [0.379, 3.604, 6.778], [11.152, 8.505, 2.423], [11.862, 8.524, 9.608]]}}, "structure_relaxed_by_dft": {"cubic_cell_side_angstrom": 13.194, "positions_angstrom": {"As": [[5.511, 11.333, 10.657], [13.002, 5.047, 3.184], [7.688, 9.887, 4.498], [2.718, 13.13, 8.354], [6.332, 7.857, 10.572], [5.206, 5.706, 10.039], [5.04, 7.283, 3.571], [8.728, 7.08, 10.272], [3.308, 7.088, 1.77], [1.266, 7.535, 3.326], [1.285, 1.858, 1.621], [6.807, 8.673, 8.251], [4.2, 0.118, 6.372], [2.099, 2.095, 10.677], [9.906, 0.1, 9.722], [6.145, 9.298, 2.687], [1.429, 10.624, 11.182], [4.189, 1.685, 9.317], [11.323, 4.949, 10.701], [9.841, 6.049, 12.278], [10.31, 10.718, 12.6], [2.588, 10.649, 1.773], [2.6, 1.23, 4.777], [12.911, 9.457, 4.013], [3.872, 9.074, 0.415], [7.466, 4.697, 9.449], [5.587, 0.539, 11.066], [6.617, 11.167, 8.408]], "Ge": [[8.14, 4.308, 12.785], [9.378, 10.264, 2.716], [9.011, 6.827, 5.55], [3.857, 6.381, 8.03], [8.178, 4.187, 7.025], [2.268, 3.567, 5.537], [9.028, 11.127, 8.952], [4.596, 11.196, 3.122], [12.045, 10.535, 8.353], [0.455, 3.596, 13.137], [1.005, 8.19, 6.745], [3.48, 0.778, 12.274], [8.326, 3.27, 3.073], [6.475, 5.614, 2.455], [2.149, 12.115, 13.057], [9.702, 9.388, 10.599], [12.401, 2.199, 5.234], [8.793, 2.288, 5.4], [7.656, 12.34, 3.995]], "S": [[0.338, 0.094, 0.428], [7.523, 3.052, 10.935], [6.255, 5.449, 0.24], [6.986, 5.87, 6.189], [1.61, 6.796, 8.399], [2.553, 7.974, 5.127], [10.641, 1.338, 6.253], [0.567, 0.41, 5.286], [12.304, 7.864, 5.6], [13.018, 5.539, 0.991], [7.446, 0.521, 5.75], [9.685, 12.484, 3.015], [5.929, 12.923, 2.637], [8.696, 2.567, 0.969], [10.198, 10.615, 7.08], [0.837, 10.376, 7.304]], "Se": [[9.344, 12.856, 12.005], [4.687, 8.432, 7.151], [12.229, 12.672, 9.448], [5.948, 3.491, 3.405], [3.381, 11.019, 9.517], [3.733, 11.169, 5.364], [2.104, 8.547, 12.024], [8.385, 9.831, 0.586], [3.667, 1.891, 1.119], [4.084, 4.286, 6.849], [11.765, 2.913, 11.838], [2.212, 4.441, 3.301], [8.893, 5.633, 3.01], [2.285, 4.255, 11.708], [10.289, 5.26, 6.976], [11.773, 2.844, 3.049], [0.171, 3.958, 6.515], [11.272, 8.847, 2.409], [11.895, 8.7, 9.816]]}}, "run_times": ["a learned potential's quench at 0.5 K/ps in LAMMPS, 4 melts to a run, 4 runs (400 to 401 atoms): 4,633 to 7,018 s each on 4 vCPUs (AMD EPYC, Intel Xeon).", "a learned potential's quench of 6 small cells in LAMMPS (82 atoms): 343 s on 4 vCPUs (AMD EPYC).", "r²SCAN-D3 relaxation, 6 runs (82 to 83 atoms): 80 to 618 s each on 16 vCPUs (AMD EPYC, Intel Xeon).", "r²SCAN-D3 single point, 6 runs (82 to 83 atoms): 14 to 28 s each on 16 vCPUs (AMD EPYC, Intel Xeon).", "HSE06 single point, 6 runs (82 to 83 atoms): 29 to 64 s each on 16 vCPUs (AMD EPYC, Intel Xeon)."]}